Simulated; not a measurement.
{"material": "Fddd RuAl₂(001) on Fm-3m PbS(110)", "family": "junctions of semiconductors and insulators", "design": {"substrate": "PbS", "film": "RuAl2", "fit": 1}, "method": "One abrupt interface between two stoichiometric slabs in vacuum, at 0 K, with the film strained to the substrate. Indices are on the axes of each space group's standard setting. Each crystal was relaxed beforehand in r²SCAN+rVV10 in VASP. The learned potential PET-MAD ranked its faces and endings, and with D3 chose the arrangement, and but for magnetic metals and some other magnets set the film's thinning and inner displacements and each slab's far face, which DFT holds as they are. r²SCAN+rVV10 in our DFT code (PAW, 480 eV, dipole correction) relaxed up to 6 Å on each side of the interface, and the same atoms of each slab alone, for up to three pairs of endings. The values are those of the pair with the highest work of separation less the cost of its two cuts, which is the potential's less what the bare slabs gain in DFT. Band edges are those of the unstrained bulk crystals in HSE06, plus any spin–orbit shift, lined up by the atoms' potentials in each slab's middle, and followed to the interface along any field there. The spin–orbit shifts of PbS and RuAl₂ are HSE06's own, on that build. They're how far the whole zone's edges move, against the mean potential, when the coupling is turned on.", "check_against_measurements": {"summary": "The valence offsets were compared with published measurements on 103 pairs, whatever face was measured, and the conduction offsets on 40, many of them derived from measured gaps. They were 0.91 and 0.93 eV off (root mean square). Half of the valence offsets were within 0.38 eV, but 19 missed by over 1 eV, and the worst by 3.9 eV. Sorted afterwards, those with a face that is said to be made neutral by a partly filled plane, or with a warning of a field, did no better than predicting no change, and those with a gap of over 6 eV were about 1.2 eV off. The work and the dipole are unchecked. About a fifth of the library was added after this comparison: most of its magnets, ordered alloys and semimetals, every crystal of over 24 atoms, and those with Pr, Nd or a noble gas.", "properties": {"valence offset": {"bar": "missed, with a mean error in a change of 0.92 eV, against a bar of 0.35 and 1.76 for predicting no change", "least_change_taken_as_resolved": "0.95 eV"}, "conduction offset": {"bar": "missed, with a mean error in a change of 0.70 eV, against a bar of 0.35 and 1.42 for predicting no change", "least_change_taken_as_resolved": "0.95 eV"}}}, "known_limit": "Our DFT code often warns that a k-mesh, which is shifted off Γ, lacks the crystal's symmetry. For 107 bulk crystals with that warning, the HSE06 gaps were within 0.1 eV of VASP's. Its effect on the slabs is untested.", "warnings": ["Nothing tests how far the two crystals would react in time, or whether this interface could be grown. Other faces, endings or oxygen contents can give very different values."], "caution": "Some of these results are doubtful; see the notes after them.", "substrate": {"formula": "PbS", "space_group": "Fm-3m", "lattice_lengths_A": [5.944, 5.944, 5.944], "face": "(110)", "cells_in_the_ending": 1, "outer_planes_before_relaxing": "PbS, PbS at 2.1 Å", "on_the_relaxed_bare_face": "each element's outermost atom lies at a depth of 0.0 Å for Pb and 0.1 Å for S", "hse06_gap_eV": 0.3, "r2scan_rvv10_gap_without_spin_orbit_coupling_eV": 0.59, "spin_orbit_coupling_included": true, "bare_ionisation_energy_eV": 4.58, "bare_electron_affinity_eV": 4.28}, "film": {"formula": "RuAl2", "space_group": "Fddd", "lattice_lengths_A": [4.699, 7.963, 8.772], "face": "(001)", "cells_in_the_ending": 1, "outer_planes_before_relaxing": "RuAl₂, RuAl₂ at 2.2 Å", "on_the_relaxed_bare_face": "each element's outermost atom lies at a depth of 0.0 Å for Al and 0.1 Å for Ru", "note": "The lattice lengths are the unstrained crystal's, and the bare levels the strained film's.", "hse06_gap_eV": 0.59, "r2scan_rvv10_gap_without_spin_orbit_coupling_eV": 0.18, "spin_orbit_coupling_included": true, "bare_ionisation_energy_eV": 4.38, "bare_electron_affinity_eV": 3.79}, "fit": "5 cells of RuAl₂(001) on 4 of PbS(110), with [3-10] along [1-10], in 99.9 Å² and 253 atoms; the film is strained by +4.5% and +2.3% in the plane and −1.3% along its normal", "values": {"valence_offset_eV": null, "conduction_offset_eV": null, "work_of_separation_J_per_m2": 1.41, "shortest_distance_across_A": 2.37, "interface_dipole_eV": null, "alignment": null}, "standard_errors": {"valence_offset_eV": null, "conduction_offset_eV": null, "interface_dipole_eV": null}, "definitions": {"valence_offset_eV": "The film's valence edge less the substrate's.", "conduction_offset_eV": "The film's conduction edge less the substrate's.", "work_of_separation_J_per_m2": "The energy to part the interface into two relaxed slabs, with the film still strained.", "shortest_distance_across_A": "The shortest distance between an atom of the substrate and one of the film.", "interface_dipole_eV": "How far joining raises the film's levels against the substrate's, from where a common vacuum level puts them.", "standard_errors": "Rough allowances for tied endings, a field in a slab, charge in r²SCAN's bands or a semimetal's gap on the k-mesh. They aren't statistical, and leave out the method's own error."}, "search": ["the learned potential PET-MAD, with D3's dispersion, relaxed 32 placings, and has a work of separation of 1.43 J/m² for this one", "PbS ends, before relaxing and in one cell of its face, in PbS, PbS at 2.1 Å", "RuAl₂ ends, before relaxing and in one cell of its face, in RuAl₂, RuAl₂ at 2.2 Å"], "other_endings": [], "bonding": "shortest distance across 2.37 Å (Al–S, the film's atom first); contacts within 1.17 times their covalent radii and 0.7 Å of both atoms' shortest: Al–S 5.0 per nm² at 2.37–2.63 Å, Ru–S 4.0 per nm² at 2.37–2.53 Å, Ru–Pb 4.0 per nm² at 2.65–3.03 Å, Al–Pb 2.0 per nm² at 2.98–2.99 Å", "structure": {"cell_A": [[-8.407, 0.0, 0.0], [-4.203, -11.889, 0.0], [0.0, 0.0, 60.48]], "symbols": "Pb S Pb S Pb S Pb S Pb S Pb S Pb S Pb S Pb S Pb S Pb S Pb S Pb S Pb S Pb S Pb S Pb S Pb S Pb S Pb S Pb S Pb S Pb S Pb S Pb S Pb S Pb S Pb S Pb S Pb S Pb S Pb S Pb S Pb S Pb S Pb S Pb S Pb S Pb S Pb S Pb S Pb S Pb S Pb S Ru Al Al Ru Al Al Ru Al Al Ru Al Al Ru Al Al Ru Al Al Ru Al Al Ru Al Al Ru Al Al Ru Al Al Ru Al Al Ru Al Al Ru Al Al Ru Al Al Ru Al Al Ru Al Al Ru Al Al Ru Al Al Ru Al Al Ru Al Al Ru Al Al Ru Al Al Ru Al Al Ru Al Al Ru Al Al Ru Al Al Ru Al Al Ru Al Al Ru Al Al Ru Al Al Ru Al Al Ru Al Al Ru Al Al Ru Al Al Ru Al Al Ru Al Al Ru Al Al Ru Al Al Ru Al Al Ru Al Al Ru Al Al Ru Al Al Ru Al Al Ru Al Al Ru Al Al Ru Al Al Ru Al Al Ru Al Al Ru Al Al Ru Al Al Ru Al Al Ru Al Al Ru Al Al Ru Al Al Ru Al Al", "substrate_atoms": 88, "positions_from_the_learned_potential_A": [[-8.41, -5.72, 7.75], [-8.41, -3.06, 7.83], [-6.31, -2.93, 9.67], [-6.3, -5.91, 9.6], [-8.41, -5.86, 11.97], [-8.4, -3.07, 12.0], [-6.3, -2.97, 14.0], [-6.3, -5.94, 14.0], [-8.41, -5.94, 16.1], [-8.41, -2.97, 16.1], [-6.3, -2.97, 18.2], [-6.3, -5.94, 18.2], [-8.41, -5.94, 20.3], [-8.41, -2.97, 20.3], [-6.3, -2.97, 22.4], [-6.3, -5.94, 22.4], [-8.41, -6.03, 24.46], [-8.41, -2.98, 24.68], [-6.29, -2.79, 26.62], [-6.34, -6.05, 26.41], [-8.43, -5.26, 28.33], [-8.35, -2.61, 29.19], [-4.2, -5.72, 7.75], [-4.21, -3.06, 7.83], [-2.1, -2.93, 9.67], [-2.1, -5.91, 9.6], [-4.2, -5.86, 11.97], [-4.2, -3.07, 12.0], [-2.1, -2.97, 14.0], [-10.51, -5.94, 14.0], [-4.2, -5.94, 16.1], [-4.2, -2.97, 16.1], [-2.1, -2.97, 18.2], [-10.51, -5.94, 18.2], [-4.2, -5.94, 20.3], [-4.2, -2.97, 20.3], [-2.1, -2.97, 22.4], [-10.51, -5.94, 22.4], [-4.21, -5.94, 24.48], [-4.19, -2.99, 24.64], [-2.12, -2.79, 26.6], [-10.48, -6.07, 26.4], [-4.19, -5.09, 28.4], [-4.22, -2.17, 29.21], [-8.41, -11.67, 7.75], [-8.41, -9.0, 7.83], [-6.31, -8.87, 9.67], [-6.3, -11.85, 9.6], [-8.41, -11.81, 11.97], [-8.4, -9.02, 12.0], [-6.3, -8.92, 14.0], [-2.1, 0.0, 14.0], [-4.2, 0.0, 16.1], [-8.41, -8.92, 16.1], [-6.3, -8.92, 18.2], [-2.1, 0.0, 18.2], [-4.2, 0.0, 20.3], [-8.41, -8.92, 20.3], [-6.3, -8.92, 22.4], [-2.1, 0.0, 22.4], [-8.41, -11.79, 24.56], [-8.41, -8.93, 24.53], [-6.19, -8.71, 26.81], [-2.12, -0.12, 26.59], [-8.39, -10.88, 28.64], [-8.39, -7.84, 29.2], [-4.2, -11.67, 7.75], [-4.21, -9.0, 7.83], [-10.51, -8.87, 9.67], [-10.51, -11.85, 9.6], [-4.2, -11.81, 11.97], [-4.2, -9.02, 12.0], [-10.51, -8.92, 14.0], [-6.3, 0.0, 14.0], [0.0, 0.0, 16.1], [-4.2, -8.92, 16.1], [-10.51, -8.92, 18.2], [-6.3, 0.0, 18.2], [0.0, 0.0, 20.3], [-4.2, -8.92, 20.3], [-10.51, -8.92, 22.4], [-6.3, 0.0, 22.4], [-4.21, -11.88, 24.58], [-4.2, -8.94, 24.79], [-10.61, -8.73, 26.79], [-6.28, -0.11, 26.59], [-4.2, -11.25, 28.67], [-4.2, -7.84, 28.77], [-10.5, -9.7, 52.55], [-4.88, -0.23, 52.73], [-7.71, -0.14, 52.73], [-8.4, -8.5, 50.45], [-9.76, -10.84, 50.52], [-7.03, -1.41, 50.51], [-8.4, -10.88, 48.32], [-11.23, -10.93, 48.35], [-5.56, -1.33, 48.35], [-6.3, -0.18, 46.19], [-7.66, -2.51, 46.18], [-9.13, -9.74, 46.18], [-10.5, -9.7, 44.02], [-4.93, -0.23, 44.02], [-7.66, -0.14, 44.02], [-8.4, -8.5, 41.86], [-9.76, -10.84, 41.85], [-7.03, -1.42, 41.85], [-8.39, -10.88, 39.69], [-11.23, -10.93, 39.7], [-5.56, -1.33, 39.69], [-6.3, -0.18, 37.53], [-7.66, -2.51, 37.52], [-9.13, -9.74, 37.52], [-10.5, -9.68, 35.4], [-4.91, -0.27, 35.39], [-7.64, -0.14, 35.37], [-8.39, -8.49, 33.24], [-9.78, -10.83, 33.31], [-7.03, -1.42, 33.17], [-8.4, -10.89, 31.28], [-11.21, -10.85, 31.15], [-5.55, -1.25, 30.98], [-2.09, -0.19, 52.55], [-9.08, -2.6, 52.73], [-3.51, -2.52, 52.73], [-4.19, -10.88, 50.45], [-1.35, -1.33, 50.52], [-2.83, -3.79, 50.51], [-8.4, -1.37, 48.32], [-2.82, -1.42, 48.35], [-1.36, -3.7, 48.35], [-2.09, -2.56, 46.19], [-3.45, -4.89, 46.18], [-0.72, -0.23, 46.18], [-2.09, -0.18, 44.02], [-9.13, -2.61, 44.02], [-3.45, -2.52, 44.02], [-4.19, -10.88, 41.86], [-1.35, -1.33, 41.85], [-2.82, -3.8, 41.85], [-8.39, -1.37, 39.69], [-2.82, -1.42, 39.7], [-1.35, -3.7, 39.69], [-2.09, -2.56, 37.53], [-3.45, -4.89, 37.52], [-0.72, -0.23, 37.52], [-2.09, -0.2, 35.39], [-9.12, -2.6, 35.36], [-3.44, -2.54, 35.36], [-4.19, -10.85, 33.28], [-1.37, -1.33, 33.18], [-2.83, -3.79, 33.16], [-8.41, -1.23, 31.07], [-2.85, -1.27, 30.97], [-1.35, -3.79, 30.96], [-6.3, -2.56, 52.55], [-4.88, -4.98, 52.73], [-7.71, -4.9, 52.73], [-4.19, -1.37, 50.45], [-5.55, -3.71, 50.52], [-7.03, -6.16, 50.51], [-4.19, -3.75, 48.32], [-7.03, -3.8, 48.35], [-5.56, -6.08, 48.35], [-6.3, -4.94, 46.19], [-7.66, -7.27, 46.18], [-4.93, -2.61, 46.18], [-6.29, -2.56, 44.02], [-4.93, -4.98, 44.02], [-7.66, -4.89, 44.02], [-4.19, -1.37, 41.86], [-5.55, -3.7, 41.85], [-7.03, -6.17, 41.85], [-4.19, -3.75, 39.69], [-7.03, -3.8, 39.7], [-5.56, -6.08, 39.69], [-6.3, -4.94, 37.53], [-7.66, -7.27, 37.52], [-4.93, -2.61, 37.52], [-6.3, -2.57, 35.36], [-4.94, -4.97, 35.36], [-7.66, -4.88, 35.36], [-4.2, -1.41, 33.22], [-5.56, -3.7, 33.15], [-7.04, -6.18, 33.2], [-4.18, -3.85, 31.02], [-7.04, -3.82, 30.95], [-5.55, -6.17, 31.06], [-2.09, -4.94, 52.55], [-9.08, -7.36, 52.73], [-3.51, -7.28, 52.73], [-8.4, -3.75, 50.45], [-9.76, -6.09, 50.52], [-11.24, -8.54, 50.51], [-8.4, -6.13, 48.32], [-2.82, -6.17, 48.35], [-9.76, -8.46, 48.35], [-10.5, -7.32, 46.19], [-3.45, -9.65, 46.18], [-9.13, -4.98, 46.18], [-2.09, -4.94, 44.02], [-9.13, -7.36, 44.02], [-3.45, -7.27, 44.02], [-8.4, -3.75, 41.86], [-9.76, -6.08, 41.85], [-11.23, -8.55, 41.85], [-8.39, -6.13, 39.69], [-2.82, -6.17, 39.7], [-9.76, -8.46, 39.69], [-10.5, -7.32, 37.53], [-3.45, -9.65, 37.52], [-9.13, -4.98, 37.52], [-2.09, -4.93, 35.37], [-9.14, -7.34, 35.38], [-3.46, -7.26, 35.38], [-8.39, -3.75, 33.16], [-9.75, -6.09, 33.21], [-11.22, -8.53, 33.21], [-8.4, -6.15, 31.07], [-2.82, -6.17, 31.06], [-9.76, -8.59, 31.01], [-6.3, -7.32, 52.55], [-4.88, -9.74, 52.73], [-7.71, -9.65, 52.73], [-4.19, -6.13, 50.45], [-5.55, -8.47, 50.52], [-7.03, -10.92, 50.51], [-4.19, -8.51, 48.32], [-7.03, -8.55, 48.35], [-5.56, -10.84, 48.35], [-6.3, -9.69, 46.19], [-3.45, -0.14, 46.18], [-4.93, -7.36, 46.18], [-6.29, -7.32, 44.02], [-4.93, -9.74, 44.02], [-7.66, -9.65, 44.02], [-4.19, -6.13, 41.86], [-5.55, -8.46, 41.85], [-7.03, -10.93, 41.85], [-4.19, -8.51, 39.69], [-7.03, -8.55, 39.7], [-5.56, -10.84, 39.69], [-6.3, -9.69, 37.53], [-3.45, -0.14, 37.52], [-4.93, -7.36, 37.52], [-6.3, -7.3, 35.38], [-4.94, -9.73, 35.39], [-7.67, -9.62, 35.4], [-4.2, -6.13, 33.22], [-5.56, -8.46, 33.21], [-7.03, -10.93, 33.31], [-4.19, -8.54, 31.07], [-7.03, -8.59, 31.02], [-5.6, -10.85, 31.15]], "relaxed_positions_A": [[-8.41, -5.72, 7.75], [-8.41, -3.06, 7.83], [-6.31, -2.93, 9.67], [-6.3, -5.91, 9.6], [-8.41, -5.86, 11.97], [-8.4, -3.07, 12.0], [-6.3, -2.97, 14.0], [-6.3, -5.94, 14.0], [-8.41, -5.94, 16.1], [-8.41, -2.97, 16.1], [-6.3, -2.97, 18.2], [-6.3, -5.94, 18.2], [-8.41, -5.94, 20.3], [-8.41, -2.97, 20.3], [-6.3, -2.97, 22.4], [-6.3, -5.94, 22.4], [-8.4, -5.98, 24.47], [-8.41, -2.98, 24.64], [-6.26, -2.81, 26.62], [-6.3, -6.05, 26.38], [-8.4, -5.19, 28.31], [-8.35, -2.51, 29.05], [-4.2, -5.72, 7.75], [-4.21, -3.06, 7.83], [-2.1, -2.93, 9.67], [-2.1, -5.91, 9.6], [-4.2, -5.86, 11.97], [-4.2, -3.07, 12.0], [-2.1, -2.97, 14.0], [-10.51, -5.94, 14.0], [-4.2, -5.94, 16.1], [-4.2, -2.97, 16.1], [-2.1, -2.97, 18.2], [-10.51, -5.94, 18.2], [-4.2, -5.94, 20.3], [-4.2, -2.97, 20.3], [-2.1, -2.97, 22.4], [-10.51, -5.94, 22.4], [-4.2, -5.92, 24.47], [-4.19, -2.98, 24.6], [-2.14, -2.82, 26.6], [-10.5, -6.05, 26.4], [-4.2, -5.09, 28.32], [-4.26, -2.19, 29.25], [-8.41, -11.67, 7.75], [-8.41, -9.0, 7.83], [-6.31, -8.87, 9.67], [-6.3, -11.85, 9.6], [-8.41, -11.81, 11.97], [-8.4, -9.02, 12.0], [-6.3, -8.92, 14.0], [-2.1, 0.0, 14.0], [-4.2, 0.0, 16.1], [-8.41, -8.92, 16.1], [-6.3, -8.92, 18.2], [-2.1, 0.0, 18.2], [-4.2, 0.0, 20.3], [-8.41, -8.92, 20.3], [-6.3, -8.92, 22.4], [-2.1, 0.0, 22.4], [-8.41, -11.78, 24.57], [-8.4, -8.92, 24.56], [-6.21, -8.71, 26.74], [-2.13, -0.12, 26.59], [-8.4, -10.71, 28.57], [-8.4, -7.79, 29.15], [-4.2, -11.67, 7.75], [-4.21, -9.0, 7.83], [-10.51, -8.87, 9.67], [-10.51, -11.85, 9.6], [-4.2, -11.81, 11.97], [-4.2, -9.02, 12.0], [-10.51, -8.92, 14.0], [-6.3, 0.0, 14.0], [0.0, 0.0, 16.1], [-4.2, -8.92, 16.1], [-10.51, -8.92, 18.2], [-6.3, 0.0, 18.2], [0.0, 0.0, 20.3], [-4.2, -8.92, 20.3], [-10.51, -8.92, 22.4], [-6.3, 0.0, 22.4], [-4.2, -11.87, 24.55], [-4.2, -8.94, 24.68], [-10.63, -8.7, 26.78], [-6.27, -0.11, 26.59], [-4.21, -11.43, 28.53], [-4.21, -7.81, 28.78], [-10.51, -9.7, 52.56], [-4.89, -0.23, 52.73], [-7.72, -0.15, 52.73], [-8.4, -8.51, 50.45], [-9.77, -10.85, 50.52], [-7.04, -1.41, 50.52], [-8.4, -10.89, 48.33], [-11.24, -10.93, 48.35], [-5.57, -1.33, 48.35], [-6.3, -0.19, 46.19], [-7.66, -2.52, 46.19], [-9.14, -9.75, 46.19], [-10.5, -9.7, 44.02], [-4.93, -0.23, 44.03], [-7.67, -0.14, 44.03], [-8.41, -8.51, 41.86], [-9.77, -10.84, 41.86], [-7.04, -1.42, 41.86], [-8.4, -10.89, 39.7], [-11.24, -10.93, 39.7], [-5.56, -1.33, 39.7], [-6.3, -0.19, 37.53], [-7.66, -2.52, 37.53], [-9.14, -9.75, 37.53], [-10.51, -9.69, 35.39], [-4.92, -0.27, 35.39], [-7.66, -0.16, 35.37], [-8.4, -8.49, 33.24], [-9.78, -10.85, 33.28], [-7.03, -1.43, 33.17], [-8.4, -10.86, 31.22], [-11.25, -10.82, 31.11], [-5.55, -1.19, 30.96], [-2.1, -0.19, 52.56], [-9.09, -2.61, 52.73], [-3.52, -2.53, 52.73], [-4.2, -10.89, 50.45], [-1.36, -1.34, 50.52], [-2.84, -3.79, 50.52], [-8.4, -1.38, 48.33], [-2.83, -1.42, 48.35], [-1.37, -3.71, 48.35], [-2.1, -2.57, 46.19], [-3.46, -4.9, 46.19], [-0.73, -0.23, 46.19], [-2.1, -0.19, 44.02], [-9.14, -2.61, 44.03], [-3.46, -2.52, 44.03], [-4.2, -10.89, 41.86], [-1.36, -1.33, 41.86], [-2.83, -3.8, 41.86], [-8.4, -1.38, 39.7], [-2.83, -1.42, 39.7], [-1.36, -3.71, 39.7], [-2.1, -2.57, 37.53], [-3.46, -4.9, 37.53], [-0.73, -0.23, 37.53], [-2.09, -0.21, 35.38], [-9.13, -2.6, 35.36], [-3.46, -2.55, 35.36], [-4.2, -10.87, 33.25], [-1.4, -1.36, 33.17], [-2.84, -3.8, 33.17], [-8.42, -1.23, 31.05], [-2.87, -1.24, 30.95], [-1.35, -3.74, 30.98], [-6.3, -2.57, 52.56], [-4.89, -4.99, 52.73], [-7.72, -4.9, 52.73], [-4.2, -1.38, 50.45], [-5.56, -3.72, 50.52], [-7.04, -6.17, 50.52], [-4.2, -3.76, 48.33], [-7.03, -3.8, 48.35], [-5.57, -6.09, 48.35], [-6.3, -4.94, 46.19], [-7.66, -7.28, 46.19], [-4.93, -2.61, 46.19], [-6.3, -2.57, 44.02], [-4.93, -4.99, 44.03], [-7.67, -4.9, 44.03], [-4.2, -1.38, 41.86], [-5.56, -3.71, 41.86], [-7.04, -6.18, 41.86], [-4.2, -3.76, 39.7], [-7.04, -3.8, 39.7], [-5.56, -6.09, 39.7], [-6.3, -4.94, 37.53], [-7.66, -7.28, 37.53], [-4.93, -2.61, 37.53], [-6.3, -2.58, 35.35], [-4.94, -4.97, 35.37], [-7.67, -4.89, 35.37], [-4.2, -1.41, 33.19], [-5.57, -3.72, 33.16], [-7.06, -6.19, 33.21], [-4.18, -3.92, 30.99], [-7.07, -3.78, 30.96], [-5.54, -6.15, 31.06], [-2.1, -4.95, 52.56], [-9.09, -7.36, 52.73], [-3.52, -7.28, 52.73], [-8.4, -3.76, 50.45], [-9.77, -6.09, 50.52], [-11.25, -8.55, 50.52], [-8.4, -6.13, 48.33], [-2.83, -6.18, 48.35], [-9.77, -8.47, 48.35], [-10.51, -7.32, 46.19], [-3.46, -9.65, 46.19], [-9.14, -4.99, 46.19], [-2.1, -4.95, 44.02], [-9.14, -7.37, 44.03], [-3.46, -7.28, 44.03], [-8.41, -3.76, 41.86], [-9.77, -6.09, 41.86], [-11.24, -8.56, 41.86], [-8.4, -6.13, 39.7], [-2.83, -6.18, 39.7], [-9.77, -8.47, 39.7], [-10.51, -7.32, 37.53], [-3.46, -9.65, 37.53], [-9.14, -4.99, 37.53], [-2.1, -4.93, 35.36], [-9.14, -7.35, 35.39], [-3.47, -7.27, 35.39], [-8.4, -3.77, 33.17], [-9.75, -6.1, 33.22], [-11.22, -8.52, 33.21], [-8.41, -6.1, 31.03], [-2.86, -6.17, 31.07], [-9.74, -8.57, 31.01], [-6.3, -7.33, 52.56], [-4.89, -9.74, 52.73], [-7.72, -9.66, 52.73], [-4.2, -6.13, 50.45], [-5.56, -8.47, 50.52], [-7.04, -10.93, 50.52], [-4.2, -8.51, 48.33], [-7.03, -8.56, 48.35], [-5.57, -10.84, 48.35], [-6.3, -9.7, 46.19], [-3.46, -0.14, 46.19], [-4.93, -7.37, 46.19], [-6.3, -7.32, 44.02], [-4.93, -9.75, 44.03], [-7.67, -9.65, 44.03], [-4.2, -6.13, 41.86], [-5.56, -8.46, 41.86], [-7.04, -10.93, 41.86], [-4.2, -8.51, 39.7], [-7.04, -8.56, 39.7], [-5.56, -10.84, 39.7], [-6.3, -9.7, 37.53], [-3.46, -0.14, 37.53], [-4.93, -7.37, 37.53], [-6.3, -7.31, 35.38], [-4.94, -9.74, 35.39], [-7.68, -9.63, 35.4], [-4.2, -6.14, 33.23], [-5.58, -8.47, 33.21], [-7.03, -10.93, 33.28], [-4.2, -8.53, 31.06], [-7.06, -8.58, 31.01], [-5.58, -10.82, 31.12]], "largest_force_eV_per_A": 0.051}, "notes_on_the_results": {"warnings": ["Spin–orbit coupling may close or invert PbS's gap, so its edges may be out by a few tenths of an eV.", "Alone, the slab of RuAl₂ has states deep in its gap, as a face that isn't fully reconstructed does. Its bare levels, the dipole and the work may therefore be far from a real surface's, and so may the line-up where the crystals hardly bond.", "The joined cell has rearranged, moving an atom of S in PbS by 1.2 Å, and another search could end elsewhere.", "The comparison with measurements had no search of the whole zone, and took every spin–orbit shift from r²SCAN, so it doesn't test how the edges of PbS and RuAl₂ are found here."], "why_null": "Values of valence_offset_eV, conduction_offset_eV, interface_dipole_eV and alignment that aren't known to be sound are left out."}, "run_times": ["structure search with the learned potential PET-MAD and D3 (253 atoms): 589 s on 16 vCPUs (AMD EPYC).", "r²SCAN+rVV10 potentials and edges of a bulk crystal in our DFT code, 2 runs (2 to 6 atoms): 5 to 6 s each on 16 vCPUs (AMD EPYC).", "HSE06 band edges of a bulk crystal in our DFT code, 2 runs (2 to 6 atoms): 8 to 12 s each on 16 vCPUs (AMD EPYC, Intel Xeon).", "r²SCAN+rVV10 relaxation of a slab in our DFT code, 3 runs (88 to 253 atoms): 89 to 1,173 s each on 16 vCPUs (AMD EPYC).", "r²SCAN+rVV10 single point of a slab in our DFT code (253 atoms): 669 s on 60 vCPUs (AMD EPYC).", "r²SCAN+rVV10 single point of a slab in our DFT code, 2 runs (88 to 165 atoms): 62 to 205 s each on 16 vCPUs (AMD EPYC).", "HSE06 band edges of PbS, at listed points and over the zone, in our DFT code (2 atoms): 9 s on 16 vCPUs (AMD EPYC).", "HSE06 band edges of PbS over the zone, without and with spin–orbit coupling, each started from r²SCAN, in our DFT code (2 atoms): 54 s on 16 vCPUs (Intel Xeon).", "HSE06 band edges of RuAl₂, at listed points and over the zone, in our DFT code (6 atoms): 12 s on 16 vCPUs (AMD EPYC).", "HSE06 band edges of RuAl₂ over the zone, without and with spin–orbit coupling, each started from r²SCAN, in our DFT code (6 atoms): 139 s on 16 vCPUs (Intel Xeon)."]}